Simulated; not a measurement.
{"formula": "Ca3P2S8", "space_group": "P-3m1", "property": "infrared spectrum", "method": {"name": "r²SCAN, from the harmonic vibrations at Γ and the Born charges", "program": "dft", "known_error": "In our tests of r²SCAN on 200 measured infrared and Raman lines of 41 crystals, half of the frequencies were within 1.6% and nine in ten within 7%, soft ones worst, but no intensity was compared with a measurement."}, "notes": ["By symmetry, the optical modes are 5A1g + 6Eg, seen in Raman spectra alone; 5A2u + 6Eu, seen in infrared spectra alone; and A1u + A2g, seen in neither.", "Only a few kinds of bond are examined in naming a mode's motion, so it may also stretch others.", "The lines are at their harmonic, transverse frequencies, and a negative one is imaginary. Stability away from Γ wasn't calculated. Intensities are areas, averaged over directions and for a mole of the formula as it's written. A relative one has the largest as 100, and is null where symmetry forbids the line. Brackets give the direction of the field that is absorbed. Only the main shares of the kinetic energy are given.", "The remaining notes are on the crystal's structure and ground state.", "The gap in r²SCAN is typically 20 to 30% too narrow, by our tests."], "caution": "Some of these results are doubtful; see the notes after them.", "structure": {"cell": {"a": 6.496, "c": 7.945}, "sites": [["Ca", "1a", 0, 0, 0], ["Ca", "2d", "1/3", "2/3", 0.3892], ["P", "2d", "1/3", "2/3", 0.7971], ["S", "2d", "1/3", "2/3", 0.0472], ["S", "6i", 0.1672, 0.8328, 0.6949]], "relaxed_in": "r²SCAN", "starting_structure": "a guess, made by putting other elements into another crystal's structure, and relaxing or resizing it with learned potentials"}, "values": {"infrared_active_lines": 11, "strongest_line_cm-1": null, "as_calculated_for_the_unstable_structure": {"strongest_line_cm-1": 568, "its_intensity_km_per_mol": 1712, "total_intensity_km_per_mol": 6001, "highest_polar_longitudinal_frequency_cm-1": 681, "lines": [{"frequency_cm-1": -113, "symmetry": "A2g", "relative_intensity": null, "raman_active": false, "kinetic_energy": "S 100%", "motion": "turns PS₄ groups"}, {"frequency_cm-1": -101, "symmetry": "Eu (⊥ c)", "relative_intensity": 49, "raman_active": false, "kinetic_energy": "S 52%, Ca 47%"}, {"frequency_cm-1": -86, "symmetry": "A1u", "relative_intensity": null, "raman_active": false, "kinetic_energy": "S 100%", "motion": "turns PS₄ groups"}, {"frequency_cm-1": -82, "symmetry": "Eg", "relative_intensity": null, "raman_active": true, "kinetic_energy": "S 68%, Ca 30%", "motion": "turns PS₄ groups"}, {"frequency_cm-1": -53, "symmetry": "Eu (⊥ c)", "relative_intensity": 9, "raman_active": false, "kinetic_energy": "Ca 84%"}, {"frequency_cm-1": 63, "symmetry": "Eg", "relative_intensity": null, "raman_active": true, "kinetic_energy": "Ca 67%, S 30%"}, {"frequency_cm-1": 78, "symmetry": "Eu (⊥ c)", "relative_intensity": 28, "raman_active": false, "kinetic_energy": "S 59%, Ca 40%"}, {"frequency_cm-1": 83, "symmetry": "Eg", "relative_intensity": null, "raman_active": true, "kinetic_energy": "S 85%", "motion": "shifts PS₄ groups"}, {"frequency_cm-1": 126, "symmetry": "A2u (∥ c)", "relative_intensity": 7, "raman_active": false, "kinetic_energy": "Ca 89%"}, {"frequency_cm-1": 126, "symmetry": "A1g", "relative_intensity": null, "raman_active": true, "kinetic_energy": "Ca 45%, S 38%, P 17%"}, {"frequency_cm-1": 173, "symmetry": "Eu (⊥ c)", "relative_intensity": 0, "raman_active": false, "kinetic_energy": "S 98%", "motion": "bends PS₄ groups"}, {"frequency_cm-1": 179, "symmetry": "Eg", "relative_intensity": null, "raman_active": true, "kinetic_energy": "S 94%", "motion": "bends PS₄ groups"}, {"frequency_cm-1": 182, "symmetry": "A2u (∥ c)", "relative_intensity": 67, "raman_active": false, "kinetic_energy": "Ca 71%, S 29%"}, {"frequency_cm-1": 189, "symmetry": "A1g", "relative_intensity": null, "raman_active": true, "kinetic_energy": "S 48%, Ca 48%"}, {"frequency_cm-1": 248, "symmetry": "Eg", "relative_intensity": null, "raman_active": true, "kinetic_energy": "S 82%, P 17%", "motion": "bends PS₄ groups"}, {"frequency_cm-1": 254, "symmetry": "Eu (⊥ c)", "relative_intensity": 2, "raman_active": false, "kinetic_energy": "S 79%, P 20%", "motion": "bends PS₄ groups"}, {"frequency_cm-1": 312, "symmetry": "A2u (∥ c)", "relative_intensity": 0, "raman_active": false, "kinetic_energy": "S 71%, P 18%", "motion": "bends PS₄ groups"}, {"frequency_cm-1": 323, "symmetry": "A1g", "relative_intensity": null, "raman_active": true, "kinetic_energy": "S 76%, P 17%", "motion": "bends PS₄ groups"}, {"frequency_cm-1": 466, "symmetry": "A2u (∥ c)", "relative_intensity": 0, "raman_active": false, "kinetic_energy": "S 99%", "motion": "stretches P–S symmetrically"}, {"frequency_cm-1": 469, "symmetry": "A1g", "relative_intensity": null, "raman_active": true, "kinetic_energy": "S 99%", "motion": "stretches P–S symmetrically"}, {"frequency_cm-1": 551, "symmetry": "Eg", "relative_intensity": null, "raman_active": true, "kinetic_energy": "P 60%, S 40%", "motion": "stretches P–S antisymmetrically"}, {"frequency_cm-1": 568, "symmetry": "Eu (⊥ c)", "relative_intensity": 100, "raman_active": false, "kinetic_energy": "P 60%, S 39%", "motion": "stretches P–S antisymmetrically"}, {"frequency_cm-1": 625, "symmetry": "A1g", "relative_intensity": null, "raman_active": true, "kinetic_energy": "P 62%, S 38%", "motion": "stretches P–S antisymmetrically"}, {"frequency_cm-1": 639, "symmetry": "A2u (∥ c)", "relative_intensity": 87, "raman_active": false, "kinetic_energy": "P 61%, S 38%", "motion": "stretches P–S antisymmetrically"}]}}, "ground_state": {"method": "r²SCAN", "program": "dft", "energy_above_hull_meV_per_atom": 125, "magnetic_order": "none"}, "notes_on_the_results": {"notes": ["The second strongest line, at 639 cm⁻¹, is 87% as strong as the strongest, so a small error could make them change places. No line or strength counts as a value, since the structure is unstable.", "The Born charges, as means over directions and each element's atoms, are 2.86 for Ca, 2.79 for P and −1.77 for S. A line's dipole needn't follow from the mean Born charges, since their principal values run from 2.47 to 3.61 for Ca and from −3.48 to −0.96 for S.", "An imaginary frequency means that in r²SCAN the crystal would distort along that vibration. Moving the atoms along the vibration at 113i cm⁻¹ would lower the space group to P-3."]}, "run_times": {"this_property": ["r²SCAN DFPT Γ-point phonons, permittivity and Born charges with their ground state (13 atoms, 72 k-points, further k-points of its own for the field's response): 54 s on 16 vCPUs (Intel Xeon)."]}}